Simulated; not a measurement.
{"formula": "Sr5Ru4O15", "space_group": "P-3c1", "property": "orbital make-up of the electronic states", "method": {"name": "r²SCAN, with Löwdin's projections of the states", "program": "our DFT code", "known_error": "In our tests on 61 crystals, our DFT code and VASP agreed within 0.05 eV on a centre and 1 point on a share nine times in ten, but another choice of orbitals often changes a share by 10 to 60% of itself, and typically moves a centre by 0.1 eV, or by 0.3 for an early metal's d and 0.7 for a metal's p."}, "notes": ["Our DFT code projects the states on free atoms' orbitals, made orthogonal by Löwdin's method, and our own script averages over energy, so counts and shares are approximate.", "A shell's centre is the mean energy of the middle 80% of its filled states, over all its element's atoms, and its marks are the means around their 10% and 90% points. Its count includes its share of the bonds, so a formally empty shell has one too.", "What a shell has below the lowest energy that is counted, as in the 2s bands of N, O and F, is left out, so its count can be short.", "Energies are from the valence-band top, and states are counted down to −12 eV. A shell may have gaps between its marks, so its centre is a mean and needn't be a level. Weight in a distant band can pull a mark far out, and the centre too.", "The shares of the highest filled and the lowest empty state are means over any states that are degenerate with them. Those within 0.3 eV can differ, since a flatter band nearby can outweigh that state.", "The rest of the states lies in shells that aren't named, such as most elements' outer s, or in no orbital, as between the atoms. Most metals' empty p shells aren't projected on, so their neighbours' counts and shares take in part of that weight.", "The empty d shell of Sr is projected on for the shares, and not for the counts.", "The d shell of Sr is wide enough to take in part of the neighbours' states, so its weight in the filled states can be too high.", "The remaining notes are on the crystal's structure and ground state.", "r²SCAN can choose the wrong magnetic order, or give one to a crystal that really has none."], "caution": "The crystal's structure or ground state is in some doubt; see the notes after the results.", "values": {"filled_shells": {"Ru 4d": {"electrons_per_atom": 5.6, "centre_eV": -4.61, "lower_mark_eV": -6.9, "upper_mark_eV": -0.5}, "O 2p": {"electrons_per_atom": 5.0, "centre_eV": -3.35, "lower_mark_eV": -6.2, "upper_mark_eV": -1.1}}, "shares_within_0.3_eV_of_the_valence_band_top_percent": {"O 2p": 54, "Ru 4d": 41, "Sr 4d": 3, "the rest": 2}, "shares_within_0.3_eV_of_the_conduction_band_bottom_percent": {"Ru 4d": 60, "O 2p": 34, "Sr 4d": 3, "the rest": 3}, "shares_of_the_highest_filled_state_percent": {"O 2p": 56, "Ru 4d": 39, "Sr 4d": 2, "the rest": 2}, "shares_of_the_lowest_empty_state_percent": {"Ru 4d": 63, "O 2p": 28, "Sr 4d": 5, "the rest": 4}}, "structure": {"cell": {"a": 5.563, "c": 22.445}, "sites": [["Sr", "2a", 0, 0, 0.25], ["Sr", "4d", "1/3", "2/3", 0.037], ["Sr", "4d", "1/3", "2/3", 0.3567], ["Ru", "4c", 0, 0, 0.0945], ["Ru", "4d", "1/3", "2/3", 0.1992], ["O", "6f", 0.4582, 0, 0.25], ["O", "12g", 0.1258, 0.3377, 0.6529], ["O", "12g", 0.1231, 0.3288, 0.4455]], "relaxed_in": "r²SCAN", "starting_structure": "a guess, made by putting other elements into another crystal's structure, and relaxing or resizing it with learned potentials"}, "ground_state": {"method": "r²SCAN", "program": "our DFT code", "energy_above_hull_meV_per_atom": 0, "magnetic_order": "antiferromagnetic"}, "notes_on_the_results": {"notes": ["The remaining notes are on the crystal's structure and ground state.", "Without a U, the gap in r²SCAN of a compound with moments on an open d shell can be several times too narrow.", "The ground state leaves out spin–orbit coupling, which is strong on Ru, and can change or remove the moments, and with them the order and any gap."]}, "run_times": {"this_property": ["Our DFT code, r²SCAN single point with density of states, 2 runs (48 atoms, 108 k-points, 432-point k-mesh for the density of states, spin-polarised): 7.0 to 7.2 min each on 16 vCPUs (AMD EPYC).", "Of these, the runs added for the analysis of the shells (methods run: r²SCAN) used 1.9 vCPU-hours.", "Of these, the runs added for the analysis of the band edges (methods run: r²SCAN) used 1.9 vCPU-hours.", "A calculation may also rest on runs that weren't added for it."]}}